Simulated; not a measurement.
{"series": "Thermal ALD from Ru(dmbd)(CO)3 and HCOOH", "what_changes": "the film or its face", "about": "These values are gathered from the members' own records, and the series may have further members that aren't given here. A pair of members is compared in the methods that have both. The methods disagree on it if two put it in opposite orders, each by more than any stated margin, and it's otherwise too close to tell if one is within that margin. Signs are counted likewise. A percentage is null where the mean size is within the margin. Agreement between methods doesn't show that they're right.", "quantities": [{"quantity": "the lowest temperature at which the film grows, limited or not, in K", "methods_and_checks": ["Our own mean-field simulations of thermal ALD on one face of the film, every 25 °C from 50 to 650 °C, with rate constants from plane-wave DFT: rev-vdW-DF2's structures and vibrations, and each functional's single points. Doses are 10 Pa of the precursor for 2 s and 100 Pa of each co-reactant for 10 s. optB88-vdW is close kin to rev-vdW-DF2, and RPBE has no dispersion, which can give a molecule a false barrier to landing. The model has only the film's own surface and buries free carbon only where a quantity says so, so it can miss the decomposition that ends a real window. It assumes that by-products never return, so that an uphill cycle can run, that a dose of Si or B limits itself, and that just one layer of a compound film can react in a cycle, and mixes freely. It also assumes that H and a co-reactant's own species don't crowd the precursor's, though in DFT's layers they do. Many windows rest on that, so a note gives rev-vdW-DF2's value with shared crowding where it differs. Each cycle has its own list of steps, whose choice can change a carbon-bearing precursor's growth hundreds of times, and decide whether there is any. A full layer can jam, since a step's products need their whole size in it, which can give a false lack of growth. Growth can be very sensitive to those sizes: making one residue 7% smaller cut one cycle's a hundredfold, and giving fragments that differ only in H their own sizes, in place of one, moved some onsets by over 200 K, in several functionals alike. Growth counts as the film's where it's near its composition, the precursor doesn't go on depositing with its residues, and no one foreign solid stays favoured, with over one atom a nm² of its foreign elements on the face, through all the doses (in unlimited growth, the precursor's) of the last cycle, or of most of the last ones where they swing. One usually is after some dose, so a real film may be impure. Growth doesn't count as self-limited where a longer dose of the precursor, or of a co-reactant with Al or Zn, was found to raise the deposit steeply, to several layers. All four functionals put every checked deposition from a halide, a carbonyl or RuO4 too far uphill, by about half of its enthalpy's mean size, so a lack of growth, or etching, may be false even where they agree. This model missed our pass mark against published processes (70% of each outcome right, and temperatures within 50 K, better than guessing their median and 75% in order). So did an earlier version, whose cases guided its changes. It ran at its own doses, on flat faces, and is fitted to no case, but wasn't built blind to any. Growth counted, self-limited or not, at any temperature that the paper tried, unless one foreign solid stayed favoured. The figures are rev-vdW-DF2's. Its new cases are too few for a pass. Of 6 processes that grew the metal, it grew it in 3, but all of those are just old cases with one more dose. In 6 that grew an oxide or a nitride, it grew no metal, but nothing else either. For 7 precursors, its temperatures of decomposition were a mean 219 K from the published ones (42% of the absolute temperature; +162 K with its sign), or 120 K (23%; +40 K) if their carbon can become graphite, against 85 K for guessing their median. Many of the published ones are only upper bounds, and one is disputed. On the old cases, which are no test of the changes, it grew the metal in 19 of the 24 that did (RPBE in 4, and rev-vdW-DF2 in 2 if every adsorbate crowds every other), and wrongly in 3 of the 11 that didn't. It was off by 78 K (16%; +58 K) in 18 lowest reported temperatures of growth, against 47 K for guessing, and by 267 K (50%; +255 K) in 8 of decomposition, or 126 K (24%; +37 K) with graphite, against 86 K. Temperatures outside 50 to 650 °C count as those ends, and without graphite 9 of the 15 precursors didn't decompose below 650 °C. Most of the processes that grew the metal burn the ligands of Ru, Rh or Ir, and none confirms the model's growth from a chloride, or of a silicide or an aluminide. The model also missed our pass mark on published processes for Co, Cu, Ni, Pt, W and four nitrides, with no silicide or aluminide among them. They were listed beforehand, but the model was then changed after runs on closely related cycles, and a few weren't calculated. In rev-vdW-DF2 it grew the metal in 13 of 15 that did (7 if every adsorbate crowds every other, and 4 in RPBE), though two of those were only a Cu precursor's own decomposition. The count stayed at 13 until more of nitrogen's steps were added, which made it 14, but that came after these results had been seen, so the gain is no test. It grew the metal in just 2 of 12 more that had been set aside as poorer tests. It grew a conducting nitride in 2 of 10 that did, and only from 450 °C. Of 28 that gave an oxide, another nitride or nothing, it wrongly grew the conductor in 11 (4 with that crowding), and nothing in 14. With O₂ or O₃ as the only co-reactant, all 12 processes of Co, Cu, Ni and W really gave oxides, but it gave the metal in 7. It was off by a mean 122 K (23% of the absolute temperature; +89 K with its sign) in 11 lowest reported temperatures of growth, most of all on the nitrides, against 79 K for guessing their median. In 11 temperatures of decomposition, many only bounds and none on Cu or Ni, it was off by 264 K (51%; +264 K), or 135 K (26%; +84 K) with graphite, against 66 K. Those figures count as 650 °C the 2 that didn't grow below that, and the 7 that didn't decompose (1 with graphite)."], "members": [{"member": "Ru(0001)", "note": "The cycles already deposit from 548 K in rev-vdW-DF2 (solid C), 573 K in r²SCAN+rVV10 (solid C), 548 K in optB88-vdW (solid C) and 673 K in RPBE (solid C), and only the favouring of that solid keeps this from counting. How much of it would form wasn't calculated. At 400 °C rev-vdW-DF2 favours solid C after Ru(dmbd)(CO)3, by 1.08 eV an atom. The model keeps such atoms on top, for another dose to remove, so a real film may be less pure, or that solid. The precursor's carbon has no sink in the model's main runs, so any that stays shuts the face, and limits the growth by assumption. A lack of deposition by the precursor alone, or a window's upper end, is therefore no sign that it's stable. In the other limit, if its carbon can also become graphite with no barrier, which may be too easy, the precursor alone first goes on depositing at 275 °C in rev-vdW-DF2. Only bare C atoms and chains become graphite, so any other fragments can jam the face, and delay that by over 100 K.", "rev-vdW-DF2": 648.0, "r²SCAN+rVV10": 673.0, "optB88-vdW": 648.0, "RPBE": 698.0}, {"member": "Ru(10-11)", "note": "With shared crowding, 648 K. The cycles already deposit from 548 K in rev-vdW-DF2 (solid C), 573 K in r²SCAN+rVV10 (solid C) and 548 K in optB88-vdW (solid C), and only the favouring of that solid keeps this from counting. How much of it would form wasn't calculated. At 375 °C rev-vdW-DF2 favours solid C after Ru(dmbd)(CO)3, by 0.77 eV an atom. The model keeps such atoms on top, for another dose to remove, so a real film may be less pure, or that solid. As the precursor lands, a ligand already lets go of much of its hold on the metal, so its binding includes that, and its first barriers aren't those of the whole molecule. Whether a search finds such a form is partly chance, and can make similar precursors' binding differ by over 2 eV. The precursor's carbon has no sink in the model's main runs, so any that stays shuts the face, and limits the growth by assumption. A lack of deposition by the precursor alone, or a window's upper end, is therefore no sign that it's stable. In the other limit, if its carbon can also become graphite with no barrier, which may be too easy, the precursor alone first goes on depositing at 275 °C in rev-vdW-DF2. Only bare C atoms and chains become graphite, so any other fragments can jam the face, and delay that by over 100 K.", "rev-vdW-DF2": 598.0, "r²SCAN+rVV10": 648.0, "optB88-vdW": 598.0, "RPBE": 623.0}, {"member": "Ru(10-15)", "note": "With shared crowding, 748 K. At 300 °C, in most or all of the last cycles, rev-vdW-DF2 favours solid C after Ru(dmbd)(CO)3, by 0.21 eV an atom. The model keeps such atoms on top, for another dose to remove, so a real film may be less pure, or that solid. In the model all sites are alike, and each fragment and top has the best place that was found, so on this face every site can act as the step's edge, and the terraces have no paths of their own. As the precursor lands, a ligand already lets go of much of its hold on the metal, so its binding includes that, and its first barriers aren't those of the whole molecule. Whether a search finds such a form is partly chance, and can make similar precursors' binding differ by over 2 eV. The precursor's carbon has no sink in the model's main runs, so any that stays shuts the face, and limits the growth by assumption. A lack of deposition by the precursor alone, or a window's upper end, is therefore no sign that it's stable. In the other limit, if its carbon can also become graphite with no barrier, which may be too easy, the precursor alone first goes on depositing at 200 °C in rev-vdW-DF2. Only bare C atoms and chains become graphite, so any other fragments can jam the face, and delay that by over 100 K. At 300 to 375 °C in rev-vdW-DF2 the cycles don't settle, but swing, and their mean is given. Such swings need the model's uniform layer, and may not be real.", "rev-vdW-DF2": 498.0, "r²SCAN+rVV10": 548.0, "optB88-vdW": 473.0, "RPBE": 648.0}], "agreement": {"margin": 25.0, "all methods but RPBE": {"on_each_member's_sign": {"agree": 3, "disagree": 0}, "on_each_pair's_order": {"agree": 2, "disagree": 0, "too_close_to_tell": 1}}, "all methods": {"on_each_member's_sign": {"agree": 3, "disagree": 0}, "on_each_pair's_order": {"agree": 1, "disagree": 0, "too_close_to_tell": 2}}, "r²SCAN+rVV10 against rev-vdW-DF2": {"on_each_member's_sign": {"agree": 3, "disagree": 0}, "on_each_pair's_order": {"agree": 2, "disagree": 0, "too_close_to_tell": 1}, "mean_difference": 41.7, "mean_absolute_difference_as_percent_of_the_mean_size": 7.2, "mean_absolute_difference_in_changes_between_members_as_percent_of_their_mean_size": 16.7}, "optB88-vdW against rev-vdW-DF2": {"on_each_member's_sign": {"agree": 3, "disagree": 0}, "on_each_pair's_order": {"agree": 3, "disagree": 0}, "mean_difference": -8.33, "mean_absolute_difference_as_percent_of_the_mean_size": 1.4, "mean_absolute_difference_in_changes_between_members_as_percent_of_their_mean_size": 16.7}, "RPBE against rev-vdW-DF2": {"on_each_member's_sign": {"agree": 3, "disagree": 0}, "on_each_pair's_order": {"agree": 2, "disagree": 0, "too_close_to_tell": 1}, "mean_difference": 75.0, "mean_absolute_difference_as_percent_of_the_mean_size": 12.9, "mean_absolute_difference_in_changes_between_members_as_percent_of_their_mean_size": 83.3}}}, {"quantity": "the lowest temperature at which one dose of the precursor by itself leaves a C atom a nm² in broken ligands, in K", "methods_and_checks": ["Our own mean-field simulations of thermal ALD on one face of the film, every 25 °C from 50 to 650 °C, with rate constants from plane-wave DFT: rev-vdW-DF2's structures and vibrations, and each functional's single points. Doses are 10 Pa of the precursor for 2 s and 100 Pa of each co-reactant for 10 s. optB88-vdW is close kin to rev-vdW-DF2, and RPBE has no dispersion, which can give a molecule a false barrier to landing. The model has only the film's own surface and buries free carbon only where a quantity says so, so it can miss the decomposition that ends a real window. It assumes that by-products never return, so that an uphill cycle can run, that a dose of Si or B limits itself, and that just one layer of a compound film can react in a cycle, and mixes freely. It also assumes that H and a co-reactant's own species don't crowd the precursor's, though in DFT's layers they do. Many windows rest on that, so a note gives rev-vdW-DF2's value with shared crowding where it differs. Each cycle has its own list of steps, whose choice can change a carbon-bearing precursor's growth hundreds of times, and decide whether there is any. A full layer can jam, since a step's products need their whole size in it, which can give a false lack of growth. Growth can be very sensitive to those sizes: making one residue 7% smaller cut one cycle's a hundredfold, and giving fragments that differ only in H their own sizes, in place of one, moved some onsets by over 200 K, in several functionals alike. Growth counts as the film's where it's near its composition, the precursor doesn't go on depositing with its residues, and no one foreign solid stays favoured, with over one atom a nm² of its foreign elements on the face, through all the doses (in unlimited growth, the precursor's) of the last cycle, or of most of the last ones where they swing. One usually is after some dose, so a real film may be impure. Growth doesn't count as self-limited where a longer dose of the precursor, or of a co-reactant with Al or Zn, was found to raise the deposit steeply, to several layers. All four functionals put every checked deposition from a halide, a carbonyl or RuO4 too far uphill, by about half of its enthalpy's mean size, so a lack of growth, or etching, may be false even where they agree. This model missed our pass mark against published processes (70% of each outcome right, and temperatures within 50 K, better than guessing their median and 75% in order). So did an earlier version, whose cases guided its changes. It ran at its own doses, on flat faces, and is fitted to no case, but wasn't built blind to any. Growth counted, self-limited or not, at any temperature that the paper tried, unless one foreign solid stayed favoured. The figures are rev-vdW-DF2's. Its new cases are too few for a pass. Of 6 processes that grew the metal, it grew it in 3, but all of those are just old cases with one more dose. In 6 that grew an oxide or a nitride, it grew no metal, but nothing else either. For 7 precursors, its temperatures of decomposition were a mean 219 K from the published ones (42% of the absolute temperature; +162 K with its sign), or 120 K (23%; +40 K) if their carbon can become graphite, against 85 K for guessing their median. Many of the published ones are only upper bounds, and one is disputed. On the old cases, which are no test of the changes, it grew the metal in 19 of the 24 that did (RPBE in 4, and rev-vdW-DF2 in 2 if every adsorbate crowds every other), and wrongly in 3 of the 11 that didn't. It was off by 78 K (16%; +58 K) in 18 lowest reported temperatures of growth, against 47 K for guessing, and by 267 K (50%; +255 K) in 8 of decomposition, or 126 K (24%; +37 K) with graphite, against 86 K. Temperatures outside 50 to 650 °C count as those ends, and without graphite 9 of the 15 precursors didn't decompose below 650 °C. Most of the processes that grew the metal burn the ligands of Ru, Rh or Ir, and none confirms the model's growth from a chloride, or of a silicide or an aluminide. The model also missed our pass mark on published processes for Co, Cu, Ni, Pt, W and four nitrides, with no silicide or aluminide among them. They were listed beforehand, but the model was then changed after runs on closely related cycles, and a few weren't calculated. In rev-vdW-DF2 it grew the metal in 13 of 15 that did (7 if every adsorbate crowds every other, and 4 in RPBE), though two of those were only a Cu precursor's own decomposition. The count stayed at 13 until more of nitrogen's steps were added, which made it 14, but that came after these results had been seen, so the gain is no test. It grew the metal in just 2 of 12 more that had been set aside as poorer tests. It grew a conducting nitride in 2 of 10 that did, and only from 450 °C. Of 28 that gave an oxide, another nitride or nothing, it wrongly grew the conductor in 11 (4 with that crowding), and nothing in 14. With O₂ or O₃ as the only co-reactant, all 12 processes of Co, Cu, Ni and W really gave oxides, but it gave the metal in 7. It was off by a mean 122 K (23% of the absolute temperature; +89 K with its sign) in 11 lowest reported temperatures of growth, most of all on the nitrides, against 79 K for guessing their median. In 11 temperatures of decomposition, many only bounds and none on Cu or Ni, it was off by 264 K (51%; +264 K), or 135 K (26%; +84 K) with graphite, against 66 K. Those figures count as 650 °C the 2 that didn't grow below that, and the 7 that didn't decompose (1 with graphite)."], "members": [{"member": "Ru(0001)", "note": "Perhaps lower in rev-vdW-DF2, r²SCAN+rVV10, optB88-vdW and RPBE. The precursor's carbon has no sink in the model's main runs, so any that stays shuts the face, and limits the growth by assumption. A lack of deposition by the precursor alone, or a window's upper end, is therefore no sign that it's stable. In the other limit, if its carbon can also become graphite with no barrier, which may be too easy, the precursor alone first goes on depositing at 275 °C in rev-vdW-DF2. Only bare C atoms and chains become graphite, so any other fragments can jam the face, and delay that by over 100 K.", "rev-vdW-DF2": 323.0, "r²SCAN+rVV10": 323.0, "optB88-vdW": 323.0, "RPBE": 323.0}, {"member": "Ru(10-11)", "note": "Perhaps lower in rev-vdW-DF2, r²SCAN+rVV10, optB88-vdW and RPBE. As the precursor lands, a ligand already lets go of much of its hold on the metal, so its binding includes that, and its first barriers aren't those of the whole molecule. Whether a search finds such a form is partly chance, and can make similar precursors' binding differ by over 2 eV. The precursor's carbon has no sink in the model's main runs, so any that stays shuts the face, and limits the growth by assumption. A lack of deposition by the precursor alone, or a window's upper end, is therefore no sign that it's stable. In the other limit, if its carbon can also become graphite with no barrier, which may be too easy, the precursor alone first goes on depositing at 275 °C in rev-vdW-DF2. Only bare C atoms and chains become graphite, so any other fragments can jam the face, and delay that by over 100 K.", "rev-vdW-DF2": 323.0, "r²SCAN+rVV10": 323.0, "optB88-vdW": 323.0, "RPBE": 323.0}, {"member": "Ru(10-15)", "note": "Perhaps lower in rev-vdW-DF2, r²SCAN+rVV10, optB88-vdW and RPBE. In the model all sites are alike, and each fragment and top has the best place that was found, so on this face every site can act as the step's edge, and the terraces have no paths of their own. As the precursor lands, a ligand already lets go of much of its hold on the metal, so its binding includes that, and its first barriers aren't those of the whole molecule. Whether a search finds such a form is partly chance, and can make similar precursors' binding differ by over 2 eV. The precursor's carbon has no sink in the model's main runs, so any that stays shuts the face, and limits the growth by assumption. A lack of deposition by the precursor alone, or a window's upper end, is therefore no sign that it's stable. In the other limit, if its carbon can also become graphite with no barrier, which may be too easy, the precursor alone first goes on depositing at 200 °C in rev-vdW-DF2. Only bare C atoms and chains become graphite, so any other fragments can jam the face, and delay that by over 100 K.", "rev-vdW-DF2": 323.0, "r²SCAN+rVV10": 323.0, "optB88-vdW": 323.0, "RPBE": 323.0}], "agreement": {"margin": 25.0, "all methods but RPBE": {"on_each_member's_sign": {"agree": 3, "disagree": 0}, "on_each_pair's_order": {"agree": 0, "disagree": 0, "too_close_to_tell": 3}}, "all methods": {"on_each_member's_sign": {"agree": 3, "disagree": 0}, "on_each_pair's_order": {"agree": 0, "disagree": 0, "too_close_to_tell": 3}}, "r²SCAN+rVV10 against rev-vdW-DF2": {"on_each_member's_sign": {"agree": 3, "disagree": 0}, "on_each_pair's_order": {"agree": 0, "disagree": 0, "too_close_to_tell": 3}, "mean_difference": 0.0, "mean_absolute_difference_as_percent_of_the_mean_size": 0.0, "mean_absolute_difference_in_changes_between_members_as_percent_of_their_mean_size": null}, "optB88-vdW against rev-vdW-DF2": {"on_each_member's_sign": {"agree": 3, "disagree": 0}, "on_each_pair's_order": {"agree": 0, "disagree": 0, "too_close_to_tell": 3}, "mean_difference": 0.0, "mean_absolute_difference_as_percent_of_the_mean_size": 0.0, "mean_absolute_difference_in_changes_between_members_as_percent_of_their_mean_size": null}, "RPBE against rev-vdW-DF2": {"on_each_member's_sign": {"agree": 3, "disagree": 0}, "on_each_pair's_order": {"agree": 0, "disagree": 0, "too_close_to_tell": 3}, "mean_difference": 0.0, "mean_absolute_difference_as_percent_of_the_mean_size": 0.0, "mean_absolute_difference_in_changes_between_members_as_percent_of_their_mean_size": null}}}, {"quantity": "the lowest temperature at which the precursor by itself goes on depositing if its carbon can also become graphite with no barrier, in K", "methods_and_checks": ["Our own mean-field simulations of thermal ALD on one face of the film, every 25 °C from 50 to 650 °C, with rate constants from plane-wave DFT: rev-vdW-DF2's structures and vibrations, and each functional's single points. Doses are 10 Pa of the precursor for 2 s and 100 Pa of each co-reactant for 10 s. optB88-vdW is close kin to rev-vdW-DF2, and RPBE has no dispersion, which can give a molecule a false barrier to landing. The model has only the film's own surface and buries free carbon only where a quantity says so, so it can miss the decomposition that ends a real window. It assumes that by-products never return, so that an uphill cycle can run, that a dose of Si or B limits itself, and that just one layer of a compound film can react in a cycle, and mixes freely. It also assumes that H and a co-reactant's own species don't crowd the precursor's, though in DFT's layers they do. Many windows rest on that, so a note gives rev-vdW-DF2's value with shared crowding where it differs. Each cycle has its own list of steps, whose choice can change a carbon-bearing precursor's growth hundreds of times, and decide whether there is any. A full layer can jam, since a step's products need their whole size in it, which can give a false lack of growth. Growth can be very sensitive to those sizes: making one residue 7% smaller cut one cycle's a hundredfold, and giving fragments that differ only in H their own sizes, in place of one, moved some onsets by over 200 K, in several functionals alike. Growth counts as the film's where it's near its composition, the precursor doesn't go on depositing with its residues, and no one foreign solid stays favoured, with over one atom a nm² of its foreign elements on the face, through all the doses (in unlimited growth, the precursor's) of the last cycle, or of most of the last ones where they swing. One usually is after some dose, so a real film may be impure. Growth doesn't count as self-limited where a longer dose of the precursor, or of a co-reactant with Al or Zn, was found to raise the deposit steeply, to several layers. All four functionals put every checked deposition from a halide, a carbonyl or RuO4 too far uphill, by about half of its enthalpy's mean size, so a lack of growth, or etching, may be false even where they agree. This model missed our pass mark against published processes (70% of each outcome right, and temperatures within 50 K, better than guessing their median and 75% in order). So did an earlier version, whose cases guided its changes. It ran at its own doses, on flat faces, and is fitted to no case, but wasn't built blind to any. Growth counted, self-limited or not, at any temperature that the paper tried, unless one foreign solid stayed favoured. The figures are rev-vdW-DF2's. Its new cases are too few for a pass. Of 6 processes that grew the metal, it grew it in 3, but all of those are just old cases with one more dose. In 6 that grew an oxide or a nitride, it grew no metal, but nothing else either. For 7 precursors, its temperatures of decomposition were a mean 219 K from the published ones (42% of the absolute temperature; +162 K with its sign), or 120 K (23%; +40 K) if their carbon can become graphite, against 85 K for guessing their median. Many of the published ones are only upper bounds, and one is disputed. On the old cases, which are no test of the changes, it grew the metal in 19 of the 24 that did (RPBE in 4, and rev-vdW-DF2 in 2 if every adsorbate crowds every other), and wrongly in 3 of the 11 that didn't. It was off by 78 K (16%; +58 K) in 18 lowest reported temperatures of growth, against 47 K for guessing, and by 267 K (50%; +255 K) in 8 of decomposition, or 126 K (24%; +37 K) with graphite, against 86 K. Temperatures outside 50 to 650 °C count as those ends, and without graphite 9 of the 15 precursors didn't decompose below 650 °C. Most of the processes that grew the metal burn the ligands of Ru, Rh or Ir, and none confirms the model's growth from a chloride, or of a silicide or an aluminide. The model also missed our pass mark on published processes for Co, Cu, Ni, Pt, W and four nitrides, with no silicide or aluminide among them. They were listed beforehand, but the model was then changed after runs on closely related cycles, and a few weren't calculated. In rev-vdW-DF2 it grew the metal in 13 of 15 that did (7 if every adsorbate crowds every other, and 4 in RPBE), though two of those were only a Cu precursor's own decomposition. The count stayed at 13 until more of nitrogen's steps were added, which made it 14, but that came after these results had been seen, so the gain is no test. It grew the metal in just 2 of 12 more that had been set aside as poorer tests. It grew a conducting nitride in 2 of 10 that did, and only from 450 °C. Of 28 that gave an oxide, another nitride or nothing, it wrongly grew the conductor in 11 (4 with that crowding), and nothing in 14. With O₂ or O₃ as the only co-reactant, all 12 processes of Co, Cu, Ni and W really gave oxides, but it gave the metal in 7. It was off by a mean 122 K (23% of the absolute temperature; +89 K with its sign) in 11 lowest reported temperatures of growth, most of all on the nitrides, against 79 K for guessing their median. In 11 temperatures of decomposition, many only bounds and none on Cu or Ni, it was off by 264 K (51%; +264 K), or 135 K (26%; +84 K) with graphite, against 66 K. Those figures count as 650 °C the 2 that didn't grow below that, and the 7 that didn't decompose (1 with graphite)."], "members": [{"member": "Ru(0001)", "note": "With shared crowding, 573 K. The precursor's carbon has no sink in the model's main runs, so any that stays shuts the face, and limits the growth by assumption. A lack of deposition by the precursor alone, or a window's upper end, is therefore no sign that it's stable. In the other limit, if its carbon can also become graphite with no barrier, which may be too easy, the precursor alone first goes on depositing at 275 °C in rev-vdW-DF2. Only bare C atoms and chains become graphite, so any other fragments can jam the face, and delay that by over 100 K.", "rev-vdW-DF2": 548.0, "r²SCAN+rVV10": 548.0, "optB88-vdW": 548.0, "RPBE": 473.0}, {"member": "Ru(10-11)", "note": "As the precursor lands, a ligand already lets go of much of its hold on the metal, so its binding includes that, and its first barriers aren't those of the whole molecule. Whether a search finds such a form is partly chance, and can make similar precursors' binding differ by over 2 eV. The precursor's carbon has no sink in the model's main runs, so any that stays shuts the face, and limits the growth by assumption. A lack of deposition by the precursor alone, or a window's upper end, is therefore no sign that it's stable. In the other limit, if its carbon can also become graphite with no barrier, which may be too easy, the precursor alone first goes on depositing at 275 °C in rev-vdW-DF2. Only bare C atoms and chains become graphite, so any other fragments can jam the face, and delay that by over 100 K.", "rev-vdW-DF2": 548.0, "r²SCAN+rVV10": 548.0, "optB88-vdW": 573.0, "RPBE": 473.0}, {"member": "Ru(10-15)", "note": "With shared crowding, 448 K. In the model all sites are alike, and each fragment and top has the best place that was found, so on this face every site can act as the step's edge, and the terraces have no paths of their own. As the precursor lands, a ligand already lets go of much of its hold on the metal, so its binding includes that, and its first barriers aren't those of the whole molecule. Whether a search finds such a form is partly chance, and can make similar precursors' binding differ by over 2 eV. The precursor's carbon has no sink in the model's main runs, so any that stays shuts the face, and limits the growth by assumption. A lack of deposition by the precursor alone, or a window's upper end, is therefore no sign that it's stable. In the other limit, if its carbon can also become graphite with no barrier, which may be too easy, the precursor alone first goes on depositing at 200 °C in rev-vdW-DF2. Only bare C atoms and chains become graphite, so any other fragments can jam the face, and delay that by over 100 K.", "rev-vdW-DF2": 473.0, "r²SCAN+rVV10": 498.0, "optB88-vdW": 473.0, "RPBE": 473.0}], "agreement": {"margin": 25.0, "all methods but RPBE": {"on_each_member's_sign": {"agree": 3, "disagree": 0}, "on_each_pair's_order": {"agree": 2, "disagree": 0, "too_close_to_tell": 1}}, "all methods": {"on_each_member's_sign": {"agree": 3, "disagree": 0}, "on_each_pair's_order": {"agree": 0, "disagree": 0, "too_close_to_tell": 3}}, "r²SCAN+rVV10 against rev-vdW-DF2": {"on_each_member's_sign": {"agree": 3, "disagree": 0}, "on_each_pair's_order": {"agree": 2, "disagree": 0, "too_close_to_tell": 1}, "mean_difference": 8.33, "mean_absolute_difference_as_percent_of_the_mean_size": 1.6, "mean_absolute_difference_in_changes_between_members_as_percent_of_their_mean_size": 33.3}, "optB88-vdW against rev-vdW-DF2": {"on_each_member's_sign": {"agree": 3, "disagree": 0}, "on_each_pair's_order": {"agree": 2, "disagree": 0, "too_close_to_tell": 1}, "mean_difference": 8.33, "mean_absolute_difference_as_percent_of_the_mean_size": 1.6, "mean_absolute_difference_in_changes_between_members_as_percent_of_their_mean_size": 33.3}, "RPBE against rev-vdW-DF2": {"on_each_member's_sign": {"agree": 3, "disagree": 0}, "on_each_pair's_order": {"agree": 0, "disagree": 0, "too_close_to_tell": 3}, "mean_difference": -50.0, "mean_absolute_difference_as_percent_of_the_mean_size": 9.6, "mean_absolute_difference_in_changes_between_members_as_percent_of_their_mean_size": 100.0}}}, {"quantity": "the width of the film's window of self-limited growth up to 400 °C, in K (25 for each temperature in it)", "methods_and_checks": ["Our own mean-field simulations of thermal ALD on one face of the film, every 25 °C from 50 to 650 °C, with rate constants from plane-wave DFT: rev-vdW-DF2's structures and vibrations, and each functional's single points. Doses are 10 Pa of the precursor for 2 s and 100 Pa of each co-reactant for 10 s. optB88-vdW is close kin to rev-vdW-DF2, and RPBE has no dispersion, which can give a molecule a false barrier to landing. The model has only the film's own surface and buries free carbon only where a quantity says so, so it can miss the decomposition that ends a real window. It assumes that by-products never return, so that an uphill cycle can run, that a dose of Si or B limits itself, and that just one layer of a compound film can react in a cycle, and mixes freely. It also assumes that H and a co-reactant's own species don't crowd the precursor's, though in DFT's layers they do. Many windows rest on that, so a note gives rev-vdW-DF2's value with shared crowding where it differs. Each cycle has its own list of steps, whose choice can change a carbon-bearing precursor's growth hundreds of times, and decide whether there is any. A full layer can jam, since a step's products need their whole size in it, which can give a false lack of growth. Growth can be very sensitive to those sizes: making one residue 7% smaller cut one cycle's a hundredfold, and giving fragments that differ only in H their own sizes, in place of one, moved some onsets by over 200 K, in several functionals alike. Growth counts as the film's where it's near its composition, the precursor doesn't go on depositing with its residues, and no one foreign solid stays favoured, with over one atom a nm² of its foreign elements on the face, through all the doses (in unlimited growth, the precursor's) of the last cycle, or of most of the last ones where they swing. One usually is after some dose, so a real film may be impure. Growth doesn't count as self-limited where a longer dose of the precursor, or of a co-reactant with Al or Zn, was found to raise the deposit steeply, to several layers. All four functionals put every checked deposition from a halide, a carbonyl or RuO4 too far uphill, by about half of its enthalpy's mean size, so a lack of growth, or etching, may be false even where they agree. This model missed our pass mark against published processes (70% of each outcome right, and temperatures within 50 K, better than guessing their median and 75% in order). So did an earlier version, whose cases guided its changes. It ran at its own doses, on flat faces, and is fitted to no case, but wasn't built blind to any. Growth counted, self-limited or not, at any temperature that the paper tried, unless one foreign solid stayed favoured. The figures are rev-vdW-DF2's. Its new cases are too few for a pass. Of 6 processes that grew the metal, it grew it in 3, but all of those are just old cases with one more dose. In 6 that grew an oxide or a nitride, it grew no metal, but nothing else either. For 7 precursors, its temperatures of decomposition were a mean 219 K from the published ones (42% of the absolute temperature; +162 K with its sign), or 120 K (23%; +40 K) if their carbon can become graphite, against 85 K for guessing their median. Many of the published ones are only upper bounds, and one is disputed. On the old cases, which are no test of the changes, it grew the metal in 19 of the 24 that did (RPBE in 4, and rev-vdW-DF2 in 2 if every adsorbate crowds every other), and wrongly in 3 of the 11 that didn't. It was off by 78 K (16%; +58 K) in 18 lowest reported temperatures of growth, against 47 K for guessing, and by 267 K (50%; +255 K) in 8 of decomposition, or 126 K (24%; +37 K) with graphite, against 86 K. Temperatures outside 50 to 650 °C count as those ends, and without graphite 9 of the 15 precursors didn't decompose below 650 °C. Most of the processes that grew the metal burn the ligands of Ru, Rh or Ir, and none confirms the model's growth from a chloride, or of a silicide or an aluminide. The model also missed our pass mark on published processes for Co, Cu, Ni, Pt, W and four nitrides, with no silicide or aluminide among them. They were listed beforehand, but the model was then changed after runs on closely related cycles, and a few weren't calculated. In rev-vdW-DF2 it grew the metal in 13 of 15 that did (7 if every adsorbate crowds every other, and 4 in RPBE), though two of those were only a Cu precursor's own decomposition. The count stayed at 13 until more of nitrogen's steps were added, which made it 14, but that came after these results had been seen, so the gain is no test. It grew the metal in just 2 of 12 more that had been set aside as poorer tests. It grew a conducting nitride in 2 of 10 that did, and only from 450 °C. Of 28 that gave an oxide, another nitride or nothing, it wrongly grew the conductor in 11 (4 with that crowding), and nothing in 14. With O₂ or O₃ as the only co-reactant, all 12 processes of Co, Cu, Ni and W really gave oxides, but it gave the metal in 7. It was off by a mean 122 K (23% of the absolute temperature; +89 K with its sign) in 11 lowest reported temperatures of growth, most of all on the nitrides, against 79 K for guessing their median. In 11 temperatures of decomposition, many only bounds and none on Cu or Ni, it was off by 264 K (51%; +264 K), or 135 K (26%; +84 K) with graphite, against 66 K. Those figures count as 650 °C the 2 that didn't grow below that, and the 7 that didn't decompose (1 with graphite)."], "members": [{"member": "Ru(0001)", "note": "The precursor's own deposition leaves 0 K of rev-vdW-DF2's window if its carbon can also become graphite with no barrier. At 400 °C rev-vdW-DF2 favours solid C after Ru(dmbd)(CO)3, by 1.08 eV an atom. The model keeps such atoms on top, for another dose to remove, so a real film may be less pure, or that solid. The precursor's carbon has no sink in the model's main runs, so any that stays shuts the face, and limits the growth by assumption. A lack of deposition by the precursor alone, or a window's upper end, is therefore no sign that it's stable. In the other limit, if its carbon can also become graphite with no barrier, which may be too easy, the precursor alone first goes on depositing at 275 °C in rev-vdW-DF2. Only bare C atoms and chains become graphite, so any other fragments can jam the face, and delay that by over 100 K.", "rev-vdW-DF2": 50.0, "r²SCAN+rVV10": 25.0, "optB88-vdW": 50.0, "RPBE": 0.0}, {"member": "Ru(10-11)", "note": "With shared crowding, 50 K. The precursor's own deposition leaves 0 K of rev-vdW-DF2's window if its carbon can also become graphite with no barrier. At 375 °C rev-vdW-DF2 favours solid C after Ru(dmbd)(CO)3, by 0.77 eV an atom. The model keeps such atoms on top, for another dose to remove, so a real film may be less pure, or that solid. As the precursor lands, a ligand already lets go of much of its hold on the metal, so its binding includes that, and its first barriers aren't those of the whole molecule. Whether a search finds such a form is partly chance, and can make similar precursors' binding differ by over 2 eV. The precursor's carbon has no sink in the model's main runs, so any that stays shuts the face, and limits the growth by assumption. A lack of deposition by the precursor alone, or a window's upper end, is therefore no sign that it's stable. In the other limit, if its carbon can also become graphite with no barrier, which may be too easy, the precursor alone first goes on depositing at 275 °C in rev-vdW-DF2. Only bare C atoms and chains become graphite, so any other fragments can jam the face, and delay that by over 100 K.", "rev-vdW-DF2": 100.0, "r²SCAN+rVV10": 50.0, "optB88-vdW": 100.0, "RPBE": 75.0}, {"member": "Ru(10-15)", "note": "With shared crowding, 0 K. The precursor's own deposition leaves 0 K of rev-vdW-DF2's window if its carbon can also become graphite with no barrier. At 300 °C, in most or all of the last cycles, rev-vdW-DF2 favours solid C after Ru(dmbd)(CO)3, by 0.21 eV an atom. The model keeps such atoms on top, for another dose to remove, so a real film may be less pure, or that solid. In the model all sites are alike, and each fragment and top has the best place that was found, so on this face every site can act as the step's edge, and the terraces have no paths of their own. As the precursor lands, a ligand already lets go of much of its hold on the metal, so its binding includes that, and its first barriers aren't those of the whole molecule. Whether a search finds such a form is partly chance, and can make similar precursors' binding differ by over 2 eV. The precursor's carbon has no sink in the model's main runs, so any that stays shuts the face, and limits the growth by assumption. A lack of deposition by the precursor alone, or a window's upper end, is therefore no sign that it's stable. In the other limit, if its carbon can also become graphite with no barrier, which may be too easy, the precursor alone first goes on depositing at 200 °C in rev-vdW-DF2. Only bare C atoms and chains become graphite, so any other fragments can jam the face, and delay that by over 100 K. At 300 to 375 °C in rev-vdW-DF2 the cycles don't settle, but swing, and their mean is given. Such swings need the model's uniform layer, and may not be real.", "rev-vdW-DF2": 175.0, "r²SCAN+rVV10": 150.0, "optB88-vdW": 225.0, "RPBE": 50.0}], "agreement": {"margin": 25.0, "all methods but RPBE": {"on_each_member's_sign": {"agree": 2, "disagree": 0, "too_close_to_tell": 1}, "on_each_pair's_order": {"agree": 2, "disagree": 0, "too_close_to_tell": 1}}, "all methods": {"on_each_member's_sign": {"agree": 2, "disagree": 0, "too_close_to_tell": 1}, "on_each_pair's_order": {"agree": 1, "disagree": 0, "too_close_to_tell": 2}}, "r²SCAN+rVV10 against rev-vdW-DF2": {"on_each_member's_sign": {"agree": 2, "disagree": 0, "too_close_to_tell": 1}, "on_each_pair's_order": {"agree": 2, "disagree": 0, "too_close_to_tell": 1}, "mean_difference": -33.3, "mean_absolute_difference_as_percent_of_the_mean_size": 30.8, "mean_absolute_difference_in_changes_between_members_as_percent_of_their_mean_size": 20.0}, "optB88-vdW against rev-vdW-DF2": {"on_each_member's_sign": {"agree": 3, "disagree": 0}, "on_each_pair's_order": {"agree": 3, "disagree": 0}, "mean_difference": 16.7, "mean_absolute_difference_as_percent_of_the_mean_size": 15.4, "mean_absolute_difference_in_changes_between_members_as_percent_of_their_mean_size": 40.0}, "RPBE against rev-vdW-DF2": {"on_each_member's_sign": {"agree": 2, "disagree": 0, "too_close_to_tell": 1}, "on_each_pair's_order": {"agree": 2, "disagree": 0, "too_close_to_tell": 1}, "mean_difference": -66.7, "mean_absolute_difference_as_percent_of_the_mean_size": 61.5, "mean_absolute_difference_in_changes_between_members_as_percent_of_their_mean_size": 80.0}}}]}